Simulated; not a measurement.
{"formula": "SrBi4Si3O13", "space_group": "P6_3", "property": "band gap", "method": {"name": "HSE06, without phonons or spin–orbit coupling, but for the values that name the coupling", "program": "dft", "known_error": "In our tests on 56 compounds of Tl, Pb or Bi, HSE06 without spin–orbit coupling missed the measured gap by 0.5 eV on average, and was usually too wide."}, "notes": ["HSE06's band edges were sought on its k-mesh, at points where the ground state's bands lie at or near their edges, and where its own levels pointed to a narrower gap. So a place that symmetry doesn't fix is usually taken from those bands, and is only rough.", "The change that spin–orbit coupling makes to the gap is from HSE06 made self-consistent with it.", "HSE06's band edges weren't searched for again with the coupling, so its gap with that may really be narrower.", "In our tests on 16 gaps under 4 eV, HSE06 with the coupling was 0.2 eV narrower than measured on average, and it can be 1 eV narrower in an ionic crystal.", "Coordinates of k are in the reciprocal axes of the conventional cell."], "caution": "The crystal's structure or ground state is in some doubt; see the notes after the results.", "values": {"band_gap_eV": 4.88, "gap_type": "indirect", "valence_top_at": "near k = (0.5, 0, 0.39)", "conduction_bottom_at": "near k = (0, 0, 0.16)", "least_direct_gap_eV": 5.06, "least_direct_gap_at": "near k = (0.07, 0.33, 0.28)", "band_gap_with_spin_orbit_eV": 4.22, "least_direct_gap_with_spin_orbit_eV": 4.31}, "structure": {"cell": {"a": 9.671, "c": 7.227}, "sites": [["Sr", "2b", "1/3", "2/3", -0.0046], ["Bi", "2b", "1/3", "2/3", 0.4825], ["Bi", "6c", 0.0137, 0.2385, 0.7901], ["Si", "6c", 0.0231, 0.6214, 0.752], ["O", "2a", 0, 0, 0.3497], ["O", "6c", 0.0697, 0.7395, 0.5704], ["O", "6c", 0.0984, 0.7513, 0.9223], ["O", "6c", 0.1179, 0.5228, 0.7431], ["O", "6c", 0.1678, 0.4939, 0.2703]], "relaxed_in": "r²SCAN", "starting_structure": "a guess, made by putting other elements into another crystal's structure, and relaxing or resizing it with learned potentials"}, "ground_state": {"method": "r²SCAN", "program": "dft", "energy_above_hull_meV_per_atom": 7, "band_gap_eV": 4.13, "band_gap_with_spin_orbit_eV": 3.48, "magnetic_order": "none"}, "notes_on_the_results": {"notes": ["The remaining notes are on the crystal's structure and ground state.", "The ground state's band edges weren't searched for again with spin–orbit coupling, so its gap with that may be too wide."]}, "run_times": {"this_property": ["HSE06 single point with band energies, 2 runs (42 atoms, 12 k-points): 85 s (bands at 3 k-points) and 2.1 min (bands at 8 k-points) on 16 vCPUs (AMD EPYC).", "HSE06+SOC single point with band energies (42 atoms, 12 k-points, bands at 3 k-points): 11 min on 32 vCPUs (AMD EPYC).", "Together these used 6.6 vCPU-hours."]}}